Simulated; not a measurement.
{"series": "The size of Pd on a site of Ge in crystals with a gap, at the charge 0", "what_changes": "the host", "about": "These values are gathered from the members' own records, and the series may have further members that aren't given here. A pair of members is compared in the methods that have both. The methods disagree on it if two put it in opposite orders, each by more than any stated margin, and it's otherwise too close to tell if one is within that margin. Signs are counted likewise. A percentage is null where the mean size is within the margin. Agreement between methods doesn't show that they're right.", "quantities": [{"quantity": "the relaxation volume, in Å³", "methods_and_checks": ["Plane-wave PAW DFT, from supercells' stresses, with each method on its own lattice. Against measurements, and as a share of their mean size, HSE06 missed the volumes of 12 dopants in Si, Ge, GaAs and diamond by 20% on average, the pressure shifts of 16 levels in Si, Ge, GaAs and InP by 19%, and the traceless dipoles of 6 defects in Si and diamond by 26%, with every clear sign right. Most of those levels' shifts are largely the band's own. No other host was checked, and so no oxide or nitride."], "members": [{"member": "germanium", "note": "This volume may depend on the supercell."}, {"member": "rutile GeO2", "HSE06": 3.4, "DD-r²SCAN": 3.6, "r²SCAN": 4.0}]}]}